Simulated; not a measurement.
{"material": "Pnma LaYO₃(110) on R-3m Ba₃Nb₂O₈(0001)", "family": "junctions of semiconductors and insulators", "design": {"substrate": "Ba3Nb2O8", "film": "LaYO3", "fit": 1}, "method": "One abrupt interface between two stoichiometric slabs in vacuum, at 0 K, with the film strained to the substrate. Indices are on the axes of each space group's standard setting. Each crystal was relaxed beforehand in r²SCAN+rVV10 in VASP. The learned potential PET-MAD ranked its faces and endings, and with D3 chose the arrangement, and but for magnetic metals and some other magnets set the film's thinning and inner displacements and each slab's far face, which DFT holds as they are. r²SCAN+rVV10 in our DFT code (PAW, 480 eV, dipole correction) relaxed up to 6 Å on each side of the interface, and the same atoms of each slab alone, for up to three pairs of endings. The values are those of the pair with the highest work of separation less the cost of its two cuts, which is the potential's less what the bare slabs gain in DFT. Band edges are those of the unstrained bulk crystals in HSE06, plus any spin–orbit shift from r²SCAN in VASP, lined up by the atoms' potentials in each slab's middle, and followed to the interface along any field there.", "check_against_measurements": {"summary": "The valence offsets were compared with published measurements on 103 pairs, whatever face was measured, and the conduction offsets on 40, many of them derived from measured gaps. They were 0.91 and 0.93 eV off (root mean square). Half of the valence offsets were within 0.38 eV, but 19 missed by over 1 eV, and the worst by 3.9 eV. Sorted afterwards, those with a face that is said to be made neutral by a partly filled plane, or with a warning of a field, did no better than predicting no change, and those with a gap of over 6 eV were about 1.2 eV off. The work and the dipole are unchecked. About a fifth of the library was added after this comparison: most of its magnets, ordered alloys and semimetals, every crystal of over 24 atoms, and those with Pr, Nd or a noble gas.", "properties": {"valence offset": {"bar": "missed, with a mean error in a change of 0.92 eV, against a bar of 0.35 and 1.76 for predicting no change", "least_change_taken_as_resolved": "0.95 eV"}, "conduction offset": {"bar": "missed, with a mean error in a change of 0.70 eV, against a bar of 0.35 and 1.42 for predicting no change", "least_change_taken_as_resolved": "0.95 eV"}}}, "known_limit": "Our DFT code often warns that a k-mesh, which is shifted off Γ, lacks the crystal's symmetry. For 107 bulk crystals with that warning, the HSE06 gaps were within 0.1 eV of VASP's. Its effect on the slabs is untested.", "warnings": ["Nothing tests how far the two crystals would react in time, or whether this interface could be grown. Other faces, endings or oxygen contents can give very different values."], "caution": "Some of these results are doubtful; see the notes after them.", "substrate": {"formula": "Ba3Nb2O8", "space_group": "R-3m", "lattice_lengths_A": [6.006, 6.006, 21.349], "face": "(0001)", "cells_in_the_ending": 1, "outer_planes_before_relaxing": "Ba, O₃ at 0.7 Å, Nb at 1.3 Å, O at 2.6 Å", "on_the_relaxed_bare_face": "each element's outermost atom lies at a depth of 0.0 Å for Ba, 0.5 Å for O and 1.2 Å for Nb", "hse06_gap_eV": 6.19, "r2scan_rvv10_gap_without_spin_orbit_coupling_eV": 5.24, "spin_orbit_coupling_included": true, "bare_ionisation_energy_eV": 5.41, "bare_electron_affinity_eV": -0.78}, "film": {"formula": "LaYO3", "space_group": "Pnma", "lattice_lengths_A": [6.075, 8.487, 5.868], "face": "(110)", "cells_in_the_ending": 1, "outer_planes_before_relaxing": "La, O₂ at 0.4 Å, O at 0.9 Å, Y₂ at 1.5 Å (the cut goes through a plane of LaO₃, and leaves it partly filled, with O₂)", "on_the_relaxed_bare_face": "each element's outermost atom lies at a depth of 0.0 Å for La, 0.2 Å for O and 1.2 Å for Y", "note": "The lattice lengths are the unstrained crystal's, and the bare levels the strained film's.", "hse06_gap_eV": 6.36, "r2scan_rvv10_gap_without_spin_orbit_coupling_eV": 4.99, "spin_orbit_coupling_included": true, "bare_ionisation_energy_eV": 5.33, "bare_electron_affinity_eV": -1.02}, "fit": "1 cell of LaYO₃(110) on 2 of Ba₃Nb₂O₈(0001), with [001] along [1-210], in 62.5 Å² and 158 atoms; the film is strained by +2.4% and −0.3% in the plane and −0.7% along its normal", "values": {"valence_offset_eV": 1.76, "conduction_offset_eV": 1.93, "work_of_separation_J_per_m2": 1.34, "shortest_distance_across_A": 2.49, "interface_dipole_eV": 1.68, "alignment": "staggered (type II), with the lower conduction edge in Ba₃Nb₂O₈ and the higher valence edge in LaYO₃"}, "standard_errors": {}, "definitions": {"valence_offset_eV": "The film's valence edge less the substrate's.", "conduction_offset_eV": "The film's conduction edge less the substrate's.", "work_of_separation_J_per_m2": "The energy to part the interface into two relaxed slabs, with the film still strained.", "shortest_distance_across_A": "The shortest distance between an atom of the substrate and one of the film.", "interface_dipole_eV": "How far joining raises the film's levels against the substrate's, from where a common vacuum level puts them."}, "search": ["the learned potential PET-MAD, with D3's dispersion, relaxed 32 placings, and has a work of separation of 1.39 J/m² for this one", "Ba₃Nb₂O₈ ends, before relaxing and in one cell of its face, in Ba, O₃ at 0.7 Å, Nb at 1.3 Å, O at 2.6 Å", "LaYO₃ ends, before relaxing and in one cell of its face, in La, O₂ at 0.4 Å, O at 0.9 Å, Y₂ at 1.5 Å (the cut goes through a plane of LaO₃, and leaves it partly filled, with O₂)"], "other_endings": [], "bonding": "shortest distance across 2.49 Å (Y–O, the film's atom first); contacts within 1.17 times their covalent radii and 0.7 Å of both atoms' shortest: Y–O 3.2 per nm² at 2.49–2.78 Å, O–Ba 4.8 per nm² at 2.49–2.52 Å, La–O 4.8 per nm² at 2.59–2.71 Å", "structure": {"cell_A": [[6.006, 0.0, 0.0], [0.0, 10.403, 0.0], [0.0, 0.0, 53.76]], "symbols": "Ba O O O Nb O Ba O Nb O O O Ba Ba O O O Nb O Ba O Nb O O O Ba Ba O O O Nb O Ba O Nb O O O Ba Ba O O O Nb O Ba O Nb O O O Ba Ba O O O Nb O Ba O Nb O O O Ba Ba O O O Nb O Ba O Nb O O O Ba La O O O Y Y O O La O O La O O Y Y O O La O O La O O Y Y O O La O O La O O Y Y O O La O O La O O Y Y O O La O O La O O Y Y O O La O O La O O Y Y O O La O O La O O Y Y O O O La", "substrate_atoms": 78, "positions_from_the_learned_potential_A": [[3.0, 5.2, 6.54], [4.67, 2.22, 7.13], [1.75, 2.94, 7.14], [5.59, 5.25, 7.12], [3.0, 1.73, 7.75], [3.01, 5.19, 8.98], [6.0, 3.48, 9.19], [3.01, 1.7, 9.6], [3.0, 5.2, 10.82], [1.5, 4.33, 11.44], [4.51, 4.33, 11.44], [0.0, 1.74, 11.44], [3.0, 1.73, 12.13], [6.01, 3.47, 13.53], [1.51, 0.87, 14.23], [4.5, 0.87, 14.23], [3.0, 3.46, 14.23], [3.0, 5.2, 14.85], [6.01, 3.47, 16.09], [3.0, 1.73, 16.39], [0.0, 0.0, 16.69], [0.0, 3.47, 17.93], [4.5, 2.6, 18.55], [1.51, 2.6, 18.55], [3.0, 0.01, 18.55], [0.0, 0.0, 19.25], [3.0, 1.73, 20.65], [1.51, 4.34, 21.34], [4.5, 4.34, 21.34], [0.0, 1.73, 21.34], [0.0, 3.48, 21.97], [2.23, 1.49, 23.55], [0.08, 10.25, 23.44], [5.75, 3.73, 23.77], [3.0, 1.77, 25.21], [2.06, 1.06, 26.69], [4.64, 0.98, 25.29], [3.12, 3.59, 25.45], [0.01, 3.14, 26.2], [6.0, 10.4, 6.54], [1.67, 7.42, 7.13], [4.75, 8.14, 7.14], [2.59, 0.05, 7.12], [6.01, 6.93, 7.75], [0.01, 10.39, 8.98], [3.0, 8.68, 9.19], [0.01, 6.9, 9.6], [0.0, 0.0, 10.82], [4.5, 9.53, 11.44], [1.51, 9.53, 11.44], [3.0, 6.94, 11.44], [0.0, 6.94, 12.13], [3.0, 8.67, 13.53], [4.51, 6.07, 14.23], [1.5, 6.07, 14.23], [0.0, 8.66, 14.23], [0.0, 10.4, 14.85], [3.0, 8.67, 16.09], [0.0, 6.94, 16.39], [3.0, 5.2, 16.69], [3.0, 8.67, 17.93], [1.5, 7.8, 18.55], [4.51, 7.8, 18.55], [0.0, 5.21, 18.55], [3.0, 5.2, 19.25], [6.01, 6.94, 20.65], [4.51, 9.54, 21.34], [1.5, 9.54, 21.34], [3.0, 6.93, 21.34], [3.01, 8.67, 21.97], [5.63, 6.94, 23.4], [3.26, 5.31, 23.45], [2.94, 8.65, 23.8], [0.16, 6.99, 25.18], [4.88, 6.4, 26.44], [1.8, 6.2, 25.48], [0.4, 8.74, 25.61], [3.02, 8.74, 26.38], [5.91, 6.12, 47.22], [0.9, 8.15, 46.92], [3.75, 6.46, 46.82], [5.14, 3.95, 46.55], [3.13, 4.51, 45.87], [5.97, 9.74, 45.83], [1.17, 5.72, 45.33], [2.16, 2.74, 45.0], [2.69, 7.78, 45.1], [4.97, 0.94, 44.68], [1.68, 9.93, 44.62], [5.96, 3.09, 44.55], [5.06, 8.31, 44.52], [4.06, 5.21, 44.09], [5.9, 6.39, 43.47], [2.98, 1.15, 43.65], [1.72, 7.51, 42.92], [0.67, 4.46, 42.58], [0.0, 9.78, 42.51], [4.04, 2.69, 42.32], [1.14, 1.4, 42.25], [2.98, 4.76, 42.05], [3.7, 10.07, 42.01], [4.72, 6.93, 41.71], [2.91, 8.13, 41.09], [5.91, 2.93, 41.09], [1.1, 9.33, 40.47], [2.11, 6.2, 40.16], [2.82, 1.05, 40.1], [4.75, 4.49, 39.92], [1.75, 3.13, 39.81], [5.83, 6.57, 39.64], [5.12, 1.43, 39.57], [4.1, 8.69, 39.26], [5.91, 9.89, 38.64], [2.91, 4.69, 38.64], [1.72, 0.69, 38.02], [0.7, 7.96, 37.71], [6.0, 2.81, 37.64], [4.07, 6.25, 37.46], [1.07, 4.9, 37.36], [3.0, 8.33, 37.18], [3.7, 3.19, 37.12], [4.72, 0.05, 36.8], [2.91, 1.25, 36.19], [5.91, 6.46, 36.19], [1.1, 2.45, 35.57], [2.11, 9.72, 35.26], [2.82, 4.58, 35.19], [4.75, 8.01, 35.01], [1.75, 6.66, 34.91], [5.83, 10.09, 34.73], [5.12, 4.95, 34.66], [4.1, 1.81, 34.35], [5.91, 3.02, 33.74], [2.91, 8.22, 33.73], [1.68, 4.24, 33.14], [0.69, 1.08, 32.78], [5.98, 6.38, 32.76], [4.15, 9.71, 32.55], [1.06, 8.45, 32.46], [3.03, 1.36, 32.27], [3.67, 6.68, 32.28], [4.66, 3.63, 31.98], [2.88, 4.78, 31.34], [5.97, 9.99, 31.13], [1.05, 5.97, 30.71], [2.12, 2.85, 30.31], [2.93, 8.06, 30.36], [4.67, 1.2, 30.25], [1.99, 10.23, 30.12], [5.74, 3.36, 29.92], [5.11, 8.42, 29.72], [4.21, 5.46, 29.57], [0.05, 6.62, 28.85], [2.97, 1.44, 28.92], [2.11, 7.32, 28.27], [0.82, 4.58, 28.11], [4.24, 2.98, 28.02], [2.99, 5.06, 27.6]], "relaxed_positions_A": [[3.0, 5.2, 6.54], [4.67, 2.22, 7.13], [1.75, 2.94, 7.14], [5.59, 5.25, 7.12], [3.0, 1.73, 7.75], [3.01, 5.19, 8.98], [6.0, 3.48, 9.19], [3.01, 1.7, 9.6], [3.0, 5.2, 10.82], [1.5, 4.33, 11.44], [4.51, 4.33, 11.44], [0.0, 1.74, 11.44], [3.0, 1.73, 12.13], [6.01, 3.47, 13.53], [1.51, 0.87, 14.23], [4.5, 0.87, 14.23], [3.0, 3.46, 14.23], [3.0, 5.2, 14.85], [6.01, 3.47, 16.09], [3.0, 1.73, 16.39], [0.0, 0.0, 16.69], [0.0, 3.47, 17.93], [4.5, 2.6, 18.55], [1.51, 2.6, 18.55], [3.0, 0.01, 18.55], [0.0, 0.0, 19.25], [3.0, 1.73, 20.65], [1.51, 4.34, 21.34], [4.5, 4.34, 21.34], [0.0, 1.73, 21.34], [0.0, 3.48, 21.98], [2.27, 1.49, 23.49], [0.1, 10.25, 23.46], [5.77, 3.72, 23.77], [3.0, 1.76, 25.18], [2.04, 1.06, 26.63], [4.64, 0.97, 25.28], [3.13, 3.58, 25.43], [0.0, 3.12, 26.22], [6.0, 10.4, 6.54], [1.67, 7.42, 7.13], [4.75, 8.14, 7.14], [2.59, 0.05, 7.12], [6.01, 6.93, 7.75], [0.01, 10.39, 8.98], [3.0, 8.68, 9.19], [0.01, 6.9, 9.6], [0.0, 0.0, 10.82], [4.5, 9.53, 11.44], [1.51, 9.53, 11.44], [3.0, 6.94, 11.44], [0.0, 6.94, 12.13], [3.0, 8.67, 13.53], [4.51, 6.07, 14.23], [1.5, 6.07, 14.23], [0.0, 8.66, 14.23], [0.0, 10.4, 14.85], [3.0, 8.67, 16.09], [0.0, 6.94, 16.39], [3.0, 5.2, 16.69], [3.0, 8.67, 17.93], [1.5, 7.8, 18.55], [4.51, 7.8, 18.55], [0.0, 5.21, 18.55], [3.0, 5.2, 19.25], [6.01, 6.94, 20.65], [4.51, 9.54, 21.34], [1.5, 9.54, 21.34], [3.0, 6.93, 21.34], [3.01, 8.67, 21.97], [5.64, 6.95, 23.36], [3.26, 5.32, 23.48], [2.92, 8.64, 23.8], [0.14, 6.99, 25.16], [4.83, 6.38, 26.37], [1.77, 6.19, 25.47], [0.38, 8.73, 25.61], [3.0, 8.73, 26.42], [5.89, 6.11, 47.22], [0.89, 8.14, 46.92], [3.73, 6.46, 46.82], [5.12, 3.95, 46.55], [3.11, 4.5, 45.87], [5.96, 9.73, 45.83], [1.16, 5.71, 45.33], [2.15, 2.74, 45.0], [2.68, 7.77, 45.1], [4.95, 0.93, 44.68], [1.66, 9.92, 44.62], [5.95, 3.09, 44.55], [5.05, 8.3, 44.52], [4.04, 5.21, 44.09], [5.89, 6.38, 43.47], [2.96, 1.14, 43.65], [1.71, 7.51, 42.92], [0.66, 4.46, 42.58], [-0.01, 9.77, 42.51], [4.03, 2.68, 42.32], [1.13, 1.4, 42.25], [2.96, 4.76, 42.05], [3.69, 10.06, 42.01], [4.71, 6.93, 41.71], [2.89, 8.12, 41.09], [5.9, 2.92, 41.09], [1.08, 9.32, 40.47], [2.1, 6.19, 40.16], [2.81, 1.05, 40.1], [4.74, 4.48, 39.92], [1.74, 3.13, 39.81], [5.81, 6.56, 39.64], [5.1, 1.42, 39.57], [4.09, 8.68, 39.26], [5.9, 9.89, 38.64], [2.9, 4.69, 38.64], [1.7, 0.68, 38.02], [0.69, 7.95, 37.71], [5.99, 2.81, 37.64], [4.06, 6.24, 37.46], [1.05, 4.89, 37.36], [2.98, 8.32, 37.19], [3.69, 3.18, 37.12], [4.71, 0.05, 36.8], [2.89, 1.25, 36.19], [5.9, 6.45, 36.19], [1.08, 2.44, 35.57], [2.1, 9.72, 35.26], [2.81, 4.57, 35.19], [4.74, 8.0, 35.01], [1.74, 6.65, 34.91], [5.81, 10.09, 34.73], [5.1, 4.94, 34.66], [4.09, 1.81, 34.35], [5.9, 3.01, 33.74], [2.9, 8.21, 33.73], [1.66, 4.22, 33.11], [0.67, 1.09, 32.75], [5.96, 6.37, 32.77], [4.12, 9.68, 32.51], [1.06, 8.45, 32.44], [3.01, 1.35, 32.28], [3.65, 6.66, 32.28], [4.65, 3.65, 31.98], [2.86, 4.77, 31.34], [5.96, 9.99, 31.11], [1.05, 5.96, 30.69], [2.11, 2.86, 30.27], [2.92, 8.06, 30.38], [4.65, 1.21, 30.25], [1.97, 10.23, 30.1], [5.73, 3.36, 29.93], [5.1, 8.43, 29.7], [4.21, 5.46, 29.57], [0.05, 6.63, 28.86], [2.96, 1.43, 28.91], [2.1, 7.31, 28.26], [0.8, 4.59, 28.09], [4.23, 2.96, 28.0], [2.98, 5.05, 27.61]], "largest_force_eV_per_A": 0.035}, "notes_on_the_results": {"warnings": ["LaYO₃'s bare levels, and so the dipole, are those of its partly filled plane, and may be far from a real surface's. So may the line-up, where the crystals hardly bond."]}, "run_times": ["structure search with the learned potential PET-MAD and D3 (158 atoms): 366 s on 16 vCPUs (Intel Xeon).", "r²SCAN+rVV10 potentials and edges of a bulk crystal in our DFT code, 2 runs (13 to 20 atoms): 6 to 8 s each on 16 vCPUs (AMD EPYC).", "HSE06 band edges of a bulk crystal in our DFT code (13 atoms): 11 s on 16 vCPUs (AMD EPYC).", "HSE06 band edges of a bulk crystal in our DFT code (20 atoms): 29 s on 60 vCPUs (AMD EPYC).", "r²SCAN+rVV10 relaxation of a slab in our DFT code, 3 runs (78 to 158 atoms): 86 to 498 s each on 16 vCPUs (AMD EPYC, Intel Xeon).", "r²SCAN+rVV10 single point of a slab in our DFT code, 3 runs (78 to 158 atoms): 26 to 196 s each on 16 vCPUs (AMD EPYC, Intel Xeon)."]}